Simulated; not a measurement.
{"series": "Adsorption of EtOH on β-Ga₂O₃(010)", "what_changes": "how the surface is ended", "about": "These values are gathered from the members' own records, and the series may have further members that aren't given here. A pair of members is compared in the methods that have both. The methods disagree on it if two put it in opposite orders, each by more than any stated margin, and it's otherwise too close to tell if one is within that margin. Signs are counted likewise. A percentage is null where the mean size is within the margin. Agreement between methods doesn't show that they're right.", "quantities": [{"quantity": "adsorption energy, in eV", "methods_and_checks": ["Plane-wave PAW DFT, with one adsorbate in a periodic slab's cell. A learned potential proposed the poses, r²SCAN+rVV10 relaxed the best, and the other functionals took its lowest structure, which they relaxed again on metals and left as it was elsewhere, so another form may be lower in them. Each value is for the lowest structure found in which the adsorbate stays whole, counted from the clean slab and the free adsorbate, and is negative for binding. A member that reacted in every start, or in effect in its lowest structure, is missing. Reactions weren't searched for and no barrier was calculated, so a member with no remark on a lower product may be only metastable too. Members can also differ in their cell, as each one's coverage shows, and unlike surfaces in their slab's thickness and in how fully they're ended."], "members": [{"member": "bare β-Ga₂O₃(010)", "note": "0.7 per nm²; O bonded to the surface's Ga at 1.94 Å, hydrogen-bonded; counted from a metastable form of the clean slab", "r²SCAN+rVV10": -2.02, "rev-vdW-DF2": -1.76, "RPBE-D3": -1.59, "HSE06-D3": -1.92, "ωB97M-V": -1.96}, {"member": "fluorinated β-Ga₂O₃(010), with 2.9 terminal F and 8.7 bridging F per nm²", "note": "0.7 per nm²; O bonded to the surface's Ga at 1.95 Å, hydrogen-bonded; counted from a metastable form of the clean slab; its class is unchecked against measurements", "r²SCAN+rVV10": -1.95, "rev-vdW-DF2": -1.69, "RPBE-D3": -1.47, "HSE06-D3": -1.81, "ωB97M-V": -1.88}, {"member": "hydroxylated β-Ga₂O₃(010), with 5.8 terminal OH and 5.8 bridging OH per nm²", "note": "0.7 per nm²; O bonded to the surface's Ga at 2.11 Å, hydrogen-bonded; counted from a metastable form of the clean slab; its class is unchecked against measurements", "r²SCAN+rVV10": -1.12, "rev-vdW-DF2": -0.9, "RPBE-D3": -0.83, "HSE06-D3": -0.97, "ωB97M-V": -1.09}], "agreement": {"margin": 0.05, "all methods": {"on_each_member's_sign": {"agree": 3, "disagree": 0}, "on_each_pair's_order": {"agree": 3, "disagree": 0}}, "rev-vdW-DF2 against r²SCAN+rVV10": {"on_each_member's_sign": {"agree": 3, "disagree": 0}, "on_each_pair's_order": {"agree": 3, "disagree": 0}, "mean_difference": 0.247, "mean_absolute_difference_as_percent_of_the_mean_size": 14.5, "mean_absolute_difference_in_changes_between_members_as_percent_of_their_mean_size": 4.4}, "RPBE-D3 against r²SCAN+rVV10": {"on_each_member's_sign": {"agree": 3, "disagree": 0}, "on_each_pair's_order": {"agree": 3, "disagree": 0}, "mean_difference": 0.4, "mean_absolute_difference_as_percent_of_the_mean_size": 23.6, "mean_absolute_difference_in_changes_between_members_as_percent_of_their_mean_size": 21.1}, "HSE06-D3 against r²SCAN+rVV10": {"on_each_member's_sign": {"agree": 3, "disagree": 0}, "on_each_pair's_order": {"agree": 3, "disagree": 0}, "mean_difference": 0.13, "mean_absolute_difference_as_percent_of_the_mean_size": 7.7, "mean_absolute_difference_in_changes_between_members_as_percent_of_their_mean_size": 5.6}, "ωB97M-V against r²SCAN+rVV10": {"on_each_member's_sign": {"agree": 3, "disagree": 0}, "on_each_pair's_order": {"agree": 3, "disagree": 0}, "mean_difference": 0.0533, "mean_absolute_difference_as_percent_of_the_mean_size": 3.1, "mean_absolute_difference_in_changes_between_members_as_percent_of_their_mean_size": 4.4}}}]}